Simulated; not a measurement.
{"property": "how strain changes a point defect's energies", "host": "β-Ga2O3", "formula": "Ga2O3", "defect": "Zn on a site of Ga paired with an interstitial H", "symbol": "Zn_Ga–H_i", "method": "Plane-wave PAW DFT, in a supercell of 170 sites with one k-point away from Γ, Gaussian smearing of 0.01 eV and no symmetry, at 0 K and without vibrations, dispersion or spin–orbit coupling. Each charge starts from its own lowest site, structure and spin, which a search of many sites, rebonded shapes and random moves had found in r²SCAN and HSE06, without strain and with an older build. HSE06 relaxed the atoms to 0.005 eV/Å without strain, and to 0.01 at each strain of the series. DD-r²SCAN and r²SCAN each moved the atoms again, without strain. Each method has its own lattice and elastic constants, and its cutoff's middle is 510 eV in HSE06, 570 eV in DD-r²SCAN and 570 eV in r²SCAN. DD-r²SCAN is a dielectric-dependent global hybrid on r²SCAN, whose 26.5% of exact exchange is the inverse of r²SCAN's optical permittivity. G₀W₀ gives only the slope of the host's gap, on r²SCAN's orbitals and lattice and among 4×2×2 k-points, and warned that its gap or screening isn't converged. Each relaxed cell was searched for lower electronic states, with an open shell's net spin held. A strained one starts from the unstrained structure and magnetic order, so another form may come lower under strain. Dipoles come from the stress less the perfect supercell's, averaged over the defect's own symmetry. Charged formation energies have Kumagai and Oba's correction, with r²SCAN's static permittivity and its slope in the strain. Their dipoles take the band edge's own slope, in place of the program's estimated offset.", "known_error": "Against measurements, and as a share of their mean size, HSE06 missed the volumes of 12 dopants in Si, Ge, GaAs and diamond by 20% on average, the pressure shifts of 16 levels in Si, Ge, GaAs and InP by 19%, and the traceless dipoles of 6 defects in Si and diamond by 26%, with every clear sign right. Most of those levels' shifts are largely the band's own. No other host was checked, and so no oxide or nitride.", "definitions": "Strain and stress are positive in tension. The conventional cell's a lies along x and its b in the plane of x and y, and tensors are listed as xx, yy, zz, yz, xz and xy. The elastic dipole is minus the formation energy's slope in the strain, with the atoms' chemical potentials fixed. The relaxation volume is that energy's slope in the pressure, where 1 Å³ is 6.24 meV/GPa. It's the crystal's change of volume at a fixed number of sites. An atom's listed neighbours are only its nearest, and may leave out bonds that are over about a tenth longer. A charged defect's values depend on where its electrons go, and have the Fermi level tied to the valence band's top unless they name the conduction band. Where a strain splits either edge, dipoles and slopes take its mean, while the series takes the highest valence state and the lowest conduction one. Under biaxial strain the crystal is a film on the named plane with a free face, and under uniaxial stress a bar along the named direction with free sides, both by linear elasticity. The values hold only for the printed form and its copies under the host's symmetry. Any form on an unlike site or along an unlike bond wasn't strained, though it can lie close in energy and have slopes of the other sign.", "notes": ["All the methods share a supercell and k-point that needn't have the host's symmetry. Where an unpaired electron has nearly equal orbitals to choose from, that can pick one or turn the dipole."], "host_crystal": {"space_group": "C2/m", "a_b_c_Å": {"HSE06": [12.279, 3.042, 5.808], "DD-r²SCAN": [12.163, 3.017, 5.77], "r²SCAN": [12.256, 3.04, 5.809]}, "β_in_HSE06_degrees": 103.8, "volume_per_atom_Å3": {"HSE06": 10.53, "DD-r²SCAN": 10.28, "r²SCAN": 10.51}, "bulk_modulus_GPa": {"HSE06": 181, "DD-r²SCAN": 197, "r²SCAN": 181}, "elastic_constants_in_HSE06_GPa": {"C11": 246, "C12": 127, "C13": 135, "C15": -19, "C22": 357, "C23": 81, "C25": 14, "C33": 358, "C35": 8, "C44": 52, "C46": 18, "C55": 76, "C66": 99}, "band_gap_eV": {"HSE06": 4.19, "DD-r²SCAN": 5.74, "r²SCAN": 3.02}, "gap_under_pressure_meV_per_GPa": {"HSE06": 46.3, "DD-r²SCAN": 44.7, "r²SCAN": 45.0, "G₀W₀": 53.8}, "dipole_to_add_per_unit_charge_for_the_conduction_band_in_HSE06_eV": [8.4, 7.8, 9.0, 0.0, -0.6, 0.0]}, "states": [{"charge": 1, "net_spin_μB": 1, "structure_in_HSE06": {"point_group_within_0.04_Å": "1", "in_words": "One H lies between the sites, with 1 O at 1.02 Å. One Zn has 4 O at 1.84 to 2.04 Å, and lies 0.22 Å from a site of Ga, which in the perfect crystal has 4 neighbours at a mean 1.84 Å. The largest moments, in μB, are 0.69 on O.", "nearest_atoms_Å": ["H -0.48 -0.78 -0.76", "Zn 0.47 0.78 0.76", "O -0.69 -0.82 0.23", "O 0.74 0.76 2.58", "O 1.69 0.75 -0.69", "O -0.71 2.33 0.24"]}, "Bader_charges_and_volumes_in_HSE06": "H +0.64 e and 1.0 Å³; Zn +1.35 e and 10.1 Å³; the perfect host's Ga +2.01 e and 7.7 Å³; the perfect host's O -1.34 e and 12.4 Å³", "elastic_dipole_eV": {"HSE06": [9.4, 6.1, 6.3, -0.3, 1.0, 0.0], "DD-r²SCAN": [9.2, 6.0, 8.2, -0.1, 1.1, -0.1], "r²SCAN": [7.3, 5.2, 5.7, -0.2, 1.0, -0.1]}, "relaxation_volume_Å3": {"HSE06": 6.8, "DD-r²SCAN": 6.5, "r²SCAN": 5.6}, "relaxation_volume_with_the_Fermi_level_at_the_conduction_band_Å3": {"HSE06": 14.2, "DD-r²SCAN": 13.7, "r²SCAN": 12.8}, "slopes_of_the_formation_energy": {"meV_per_%_of_biaxial_strain": {"(0 0 1)": {"HSE06": -118, "DD-r²SCAN": -102, "r²SCAN": -91}}, "meV_per_%_of_strain_under_uniaxial_stress": {"[1 0 0]": {"HSE06": -60, "DD-r²SCAN": -52, "r²SCAN": -43}}}}, {"charge": 0, "net_spin_μB": 0, "structure_in_HSE06": {"point_group_within_0.1_Å": "1", "in_words": "One H lies between the sites, with 1 O at 1.01 Å. One Zn has 4 O at 1.87 to 2.06 Å, and lies 0.15 Å from a site of Ga, which in the perfect crystal has 4 neighbours at a mean 1.84 Å.", "nearest_atoms_Å": ["H -0.43 -0.81 -0.75", "Zn 0.42 0.81 0.75", "O -0.65 -0.87 0.24", "O 0.81 0.72 2.58", "O -0.72 2.30 0.38", "O 1.72 0.71 -0.69"]}, "Bader_charges_and_volumes_in_HSE06": "H +0.64 e and 1.0 Å³; Zn +1.34 e and 10.0 Å³", "elastic_dipole_eV": {"HSE06": [5.5, 4.5, 7.4, 0.0, 0.3, -0.2], "DD-r²SCAN": [5.5, 4.5, 7.9, 0.0, 0.4, -0.2], "r²SCAN": [5.1, 4.1, 7.1, 0.0, 0.4, -0.2]}, "relaxation_volume_Å3": {"HSE06": 5.1, "DD-r²SCAN": 4.8, "r²SCAN": 4.7}, "slopes_of_the_formation_energy": {"meV_per_%_of_biaxial_strain": {"(0 0 1)": {"HSE06": -55, "DD-r²SCAN": -51, "r²SCAN": -48}}, "meV_per_%_of_strain_under_uniaxial_stress": {"[1 0 0]": {"HSE06": -20, "DD-r²SCAN": -18, "r²SCAN": -17}}}}], "levels": [{"transition": "(+1/0)", "above_the_valence_band_eV": {"HSE06": 0.67, "DD-r²SCAN": 1.38, "r²SCAN": 0.04}, "growth_of_its_distance_from_the_valence_band_meV_per_GPa": {"HSE06": -11, "DD-r²SCAN": -11, "r²SCAN": -5}, "growth_of_its_distance_from_the_conduction_band_meV_per_GPa": {"HSE06": 57, "DD-r²SCAN": 56, "r²SCAN": 50}}], "agreement_of_the_methods": "Each of the defect's volumes and slopes has 3 methods. Of the 9 that aren't close to zero, they agree on every sign, and their range is a median 14% of the largest size. They agree on the order of the charges' volumes.", "series_in_HSE06": {"hydrostatic_pressure": {"volume_change_%": [-1.5, 0.0, 1.5], "pressure_GPa": [2.8, 0.0, -2.63], "band_gap_eV": [4.316, 4.19, 4.065], "charge_+1": {"change_in_formation_energy_meV": [113, 0, -114], "the_same_at_the_conduction_band_meV": [239, 0, -239], "mean_distance_from_H_to_its_1_nearest_O_Å": [1.018, 1.017, 1.017], "mean_distance_from_Zn_to_its_4_nearest_O_Å": [1.94, 1.949, 1.959]}, "charge_0": {"change_in_formation_energy_meV": [85, 0, -87], "mean_distance_from_H_to_its_1_nearest_O_Å": [1.015, 1.015, 1.014], "mean_distance_from_Zn_to_its_4_nearest_O_Å": [1.937, 1.946, 1.956]}, "(+1/0)_above_the_valence_band_eV": [0.647, 0.674, 0.702]}, "biaxial_strain_on_(0 0 1)": {"strain_%": [-2.0, -1.0, 0.0, 1.0, 2.0], "stress_GPa": [-7.17, -3.62, 0.0, 3.62, 7.17], "volume_change_per_unit_strain": 1.39, "band_gap_eV": [4.386, 4.293, 4.19, 4.038, 3.861], "rise_of_the_valence_top_beyond_its_mean_slope_meV": [-2, -1, 0, 41, 98], "charge_+1": {"change_in_formation_energy_meV": [192, 107, 0, -84, -167], "the_same_at_the_conduction_band_meV": [388, 210, 0, -236, -496], "mean_distance_from_H_to_its_1_nearest_O_Å": [1.011, 1.015, 1.017, 1.019, 1.021], "mean_distance_from_Zn_to_its_4_nearest_O_Å": [1.941, 1.944, 1.949, 1.956, 1.964]}, "charge_0": {"change_in_formation_energy_meV": [91, 51, 0, -61, -132], "mean_distance_from_H_to_its_1_nearest_O_Å": [1.009, 1.013, 1.015, 1.017, 1.019], "mean_distance_from_Zn_to_its_4_nearest_O_Å": [1.934, 1.94, 1.946, 1.954, 1.962]}, "(+1/0)_above_the_valence_band_eV": [0.574, 0.618, 0.674, 0.697, 0.71]}, "uniaxial_stress_along_[1 0 0]": {"strain_%": [-1.0, 0.0, 1.0], "stress_GPa": [-1.6, 0.0, 1.59], "volume_change_per_unit_strain": 0.39, "band_gap_eV": [4.221, 4.19, 4.157], "charge_+1": {"change_in_formation_energy_meV": [58, 0, -59], "the_same_at_the_conduction_band_meV": [89, 0, -92], "mean_distance_from_H_to_its_1_nearest_O_Å": [1.017, 1.017, 1.018], "mean_distance_from_Zn_to_its_4_nearest_O_Å": [1.949, 1.949, 1.95]}, "charge_0": {"change_in_formation_energy_meV": [20, 0, -20], "mean_distance_from_H_to_its_1_nearest_O_Å": [1.013, 1.015, 1.016], "mean_distance_from_Zn_to_its_4_nearest_O_Å": [1.945, 1.946, 1.947]}, "(+1/0)_above_the_valence_band_eV": [0.636, 0.674, 0.713]}}, "run_times": ["HSE06 relaxation and search for lower states of the perfect supercell, in the DFT code (170 atoms): 29 s on one H200.", "HSE06 relaxation and search for lower states, in the DFT code, 2 runs (171 atoms): 30 to 36 s each on one H100.", "HSE06 relaxations and searches for lower states under strain of the perfect supercell, in the DFT code, 2 runs (170 atoms): 53 to 57 s each on one H200.", "HSE06 relaxations and searches for lower states under strain of the perfect supercell, in the DFT code (170 atoms): 91 s on one H100.", "HSE06 relaxations and searches for lower states under strain, in the DFT code, 2 runs (171 atoms): 191 to 308 s each on one H100.", "DD-r²SCAN relaxation and search for lower states of the perfect supercell, in the DFT code (170 atoms): 42 s on one H200.", "DD-r²SCAN relaxation and search for lower states, in the DFT code, 2 runs (171 atoms): 44 to 52 s each on one H100.", "r²SCAN relaxation and search for lower states of the perfect supercell, in the DFT code (170 atoms): 139 s on 8 vCPUs (AMD EPYC).", "r²SCAN relaxation and search for lower states, in the DFT code, 2 runs (171 atoms): 173 to 391 s each on 8 vCPUs (Intel Xeon)."]}